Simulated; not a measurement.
{"material": "Cmcm YSi(001) on Pnma CaTiO₃(010)", "family": "metals on semiconductors and insulators", "design": {"substrate": "CaTiO3", "film": "YSi", "fit": 1}, "method": "One abrupt interface between two stoichiometric slabs in vacuum, at 0 K, with the film strained to the substrate. Indices are on the axes of each space group's standard setting. Each crystal was relaxed beforehand in r²SCAN+rVV10 in VASP. The learned potential PET-MAD ranked its faces and endings, and with D3 chose the arrangement, and but for magnetic metals and some other magnets set the film's thinning and inner displacements and each slab's far face, which DFT holds as they are. r²SCAN+rVV10 in our DFT code (PAW, 480 eV, dipole correction) relaxed up to 6 Å on each side of the interface, and the same atoms of each slab alone, for up to three pairs of endings. The values are those of the pair with the highest work of separation less the cost of its two cuts, which is the potential's less what the bare slabs gain in DFT. Band edges are those of the unstrained bulk crystals in HSE06, plus any spin–orbit shift from r²SCAN in VASP, lined up by the atoms' potentials in each slab's middle, and followed to the interface along any field there.", "check_against_measurements": {"summary": "The barriers were compared with published measurements on 249 pairs, whatever face was measured and with a pair's two barriers related by its measured gap, and were 0.45 eV off for electrons and 0.53 for holes (root mean square), with the largest misses on wide gaps. Their differences between two substrates under one metal beat predicting none, though for electrons only narrowly without the gaps of over 5 eV, but those between two metals on one substrate didn't: they were 0.44 eV off against 0.38, though 70% of those measured at 0.2 eV or more had the right sign. The works were compared with those of 62 pairs, mostly from liquid drops on ceramics or glass and then raised by 28% (the median by which the solid metals' calculated surface energies exceed their liquids' measured surface tensions), and were 0.76 J/m² too high on average, most of all on nitrides, SiC and diamond, and their differences were worse than predicting none (1.04 against 0.54 J/m²). The dipole is unchecked. Where two metals' barriers were calculated to differ by 0.65 eV or more, the measured difference was typically a third of that, so a ranking of metals is the calculation's, and may not hold in real contacts. The 25 electron barriers that were calculated at 0.6 eV or less, with 1.5 eV or more for holes, were 0.5 eV too low on average. About a fifth of the library was added after this comparison: most of its magnets, ordered alloys and semimetals, every crystal of over 24 atoms, and those with Pr, Nd or a noble gas. Eleven electron barriers with those metals, seven of them Cr's, were then 0.77 eV off, or 0.43 without Cr on BN, which was 2.2 eV too low. Three more were stopped unfinished.", "properties": {"electron barrier": {"bar": "missed, with an error in a change of substrate of 0.63 eV, against a bar of 0.40 and 1.31 for predicting no change", "least_change_taken_as_resolved": "0.65 eV"}, "hole barrier": {"bar": "missed, with an error in a change of substrate of 0.80 eV, against a bar of 0.40 and 1.71 for predicting no change", "least_change_taken_as_resolved": "0.8 eV"}}, "failed": {"a barrier's change between two metals on one substrate": "an error of 0.44 eV, against a bar of 0.40 and 0.38 for predicting no change", "work of separation": "an error in a change of 1.04 J/m², against a bar of 0.45 and 0.54 for predicting no change"}}, "known_limit": "Against measurements of liquid metals on crystals with a gap, this method's works of separation did worse than predicting no change. They are those of ideal, clean faces, and can be many times the measured ones, above all on diamond, SiC and nitrides.", "warnings": ["Nothing tests how far the two crystals would react in time, or whether this interface could be grown. Other faces, endings or oxygen contents can give very different values."], "caution": "Some of these results are doubtful; see the notes after them.", "substrate": {"formula": "CaTiO3", "space_group": "Pnma", "lattice_lengths_A": [5.444, 7.62, 5.363], "face": "(010)", "cells_in_the_ending": 1, "outer_planes_before_relaxing": "O₂, Ti₂ at 0.3 Å, O₂ at 0.6 Å, Ca₂O₂ at 2.2 Å", "on_the_relaxed_bare_face": "each element's outermost atom lies at a depth of 0.0 Å for O, 0.4 Å for Ti and 2.0 Å for Ca", "hse06_gap_eV": 3.93, "r2scan_rvv10_gap_without_spin_orbit_coupling_eV": 2.82, "spin_orbit_coupling_included": false, "bare_ionisation_energy_eV": 7.66, "bare_electron_affinity_eV": 3.73}, "film": {"formula": "YSi", "space_group": "Cmcm", "lattice_lengths_A": [4.276, 10.526, 3.837], "face": "(001)", "cells_in_the_ending": 1, "outer_planes_before_relaxing": "YSi, YSi at 1.9 Å", "on_the_relaxed_bare_face": "each element's outermost atom lies at a depth of 0.0 Å for Si and 0.1 Å for Y", "note": "The lattice lengths are the unstrained crystal's, and the bare levels the strained film's.", "bare_work_function_eV": 3.31}, "fit": "5 cells of YSi(001) on 4 of CaTiO₃(010), with [010] along [001], in 116.8 Å² and 260 atoms; the film is strained by +1.9% and +1.8% in the plane and −0.8% along its normal", "values": {"electron_barrier_eV": 0.23, "hole_barrier_eV": 3.7, "work_of_separation_J_per_m2": 1.6, "shortest_distance_across_A": 2.15, "interface_dipole_eV": -0.65}, "standard_errors": {"electron_barrier_eV": 0.2, "hole_barrier_eV": 0.2, "interface_dipole_eV": 0.2}, "definitions": {"electron_barrier_eV": "The substrate's conduction edge less the Fermi level.", "hole_barrier_eV": "The Fermi level less the substrate's valence edge.", "work_of_separation_J_per_m2": "The energy to part the interface into two relaxed slabs, with the film still strained.", "shortest_distance_across_A": "The shortest distance between an atom of the substrate and one of the film.", "interface_dipole_eV": "How far joining raises the film's levels against the substrate's, from where a common vacuum level puts them.", "standard_errors": "Rough allowances for tied endings, a field in a slab, charge in r²SCAN's bands or a semimetal's gap on the k-mesh. They aren't statistical, and leave out the method's own error."}, "search": ["the learned potential PET-MAD, with D3's dispersion, relaxed 32 placings of 2 pairs of endings, and has a work of separation of 1.73 J/m² for this one", "CaTiO₃ ends, before relaxing and in one cell of its face, in O₂, Ti₂ at 0.3 Å, O₂ at 0.6 Å, Ca₂O₂ at 2.2 Å", "YSi ends, before relaxing and in one cell of its face, in YSi, YSi at 1.9 Å"], "other_endings": ["in the same DFT with CaTiO₃ ending in Ca₂O₂, O₂ at 1.6 Å, Ti₂ at 1.9 Å, O₂ at 2.2 Å, which ranks 0.50 J/m² behind: electron barrier 0.32 eV, hole barrier 3.61 eV, dipole +1.66 eV and work of separation 1.10 J/m², with a bare ionisation energy of 5.26 eV for CaTiO₃ and Y–O nearest across (its joined cell's furthest atom, of O, moved 0.51 Å; less sure, for charge in r²SCAN's own bands)"], "bonding": "shortest distance across 2.15 Å (Y–O, the film's atom first); contacts within 1.17 times their covalent radii and 0.7 Å of both atoms' shortest: Y–O 7.7 per nm² at 2.15–2.52 Å, Si–Ti 2.6 per nm² at 2.78–3.02 Å, Y–Ti 0.9 per nm² at 3.01 Å", "structure": {"cell_A": [[-10.725, 0.0, 0.0], [-5.363, -10.888, 0.0], [0.0, 0.0, 43.2]], "symbols": "Ca Ca O O O O Ti Ti O O Ca Ca O O O O Ti Ti O O Ca Ca O O O O Ti Ti O O Ca Ca O O O O Ti Ti O O Ca Ca O O O O Ti Ti O O Ca Ca O O O O Ti Ti O O Ca Ca O O O O Ti Ti O O Ca Ca O O O O Ti Ti O O Ca Ca O O O O Ti Ti O O Ca Ca O O O O Ti Ti O O Ca Ca O O O O Ti Ti O O Ca Ca O O O O Ti Ti O O Ca Ca O O O O Ti Ti O O Ca Ca O O O O Ti Ti O O Ca Ca O O O O Ti Ti O O Ca Ca O O O O Ti Ti O O Ca Ca O O O O Ti Ti O O Ca Ca O O O O Ti Ti O O Ca Ca O O O O Ti Ti O O Ca Ca O O O O Ti Ti O O Y Si Y Si Y Si Y Si Y Si Y Si Y Si Y Si Y Si Y Si Y Si Y Si Y Si Y Si Y Si Y Si Y Si Y Si Y Si Y Si Y Si Y Si Y Si Y Si Y Si Y Si Y Si Y Si Y Si Y Si", "substrate_atoms": 200, "positions_from_the_learned_potential_A": [[-7.95, -5.18, 7.19], [-10.81, -2.46, 7.19], [-7.7, -2.86, 6.98], [-5.7, -0.14, 6.98], [-9.63, -3.85, 8.6], [-9.14, -1.12, 8.6], [-10.72, -5.39, 8.84], [-8.04, -2.67, 8.83], [-6.45, -1.63, 9.15], [-6.95, -4.35, 9.15], [-8.02, -0.22, 10.82], [-5.39, -2.94, 10.82], [-8.44, -2.62, 10.8], [-10.33, -5.35, 10.79], [-6.92, -4.3, 12.38], [-6.48, -1.58, 12.38], [-8.04, -2.72, 12.68], [-10.73, -5.44, 12.68], [-9.17, -1.14, 12.99], [-9.6, -3.86, 12.99], [-8.09, -5.22, 14.59], [-10.68, -2.5, 14.59], [-7.64, -2.82, 14.59], [-5.77, -0.1, 14.59], [-9.6, -3.86, 16.19], [-9.17, -1.14, 16.19], [-10.73, -5.44, 16.49], [-8.04, -2.72, 16.49], [-6.48, -1.58, 16.8], [-6.92, -4.3, 16.8], [-8.0, -0.22, 18.4], [-5.41, -2.95, 18.4], [-8.45, -2.62, 18.4], [-10.32, -5.34, 18.4], [-6.9, -4.3, 20.0], [-6.49, -1.57, 20.01], [-8.05, -2.75, 20.23], [-10.72, -5.44, 20.29], [-9.18, -1.2, 20.59], [-9.57, -3.88, 20.62], [-8.15, -5.26, 22.24], [-10.69, -2.58, 22.26], [-7.52, -2.89, 22.25], [-5.94, -0.09, 22.2], [-9.45, -3.96, 23.83], [-9.2, -1.32, 23.68], [-10.79, -5.28, 24.19], [-8.0, -2.65, 23.99], [-6.56, -1.55, 24.61], [-6.73, -4.53, 24.56], [-2.59, -5.18, 7.19], [-5.45, -2.46, 7.19], [-2.34, -2.86, 6.98], [-0.34, -0.14, 6.98], [-4.27, -3.85, 8.6], [-3.78, -1.12, 8.6], [-5.36, -5.39, 8.84], [-2.68, -2.67, 8.83], [-1.09, -1.63, 9.15], [-12.31, -4.35, 9.15], [-2.65, -0.22, 10.82], [-10.75, -2.94, 10.82], [-3.08, -2.62, 10.8], [-4.97, -5.35, 10.79], [-12.28, -4.3, 12.38], [-1.12, -1.58, 12.38], [-2.68, -2.72, 12.68], [-5.36, -5.44, 12.68], [-3.8, -1.14, 12.99], [-4.24, -3.86, 12.99], [-2.73, -5.22, 14.59], [-5.32, -2.5, 14.59], [-2.27, -2.82, 14.59], [-0.41, -0.1, 14.59], [-4.24, -3.86, 16.19], [-3.8, -1.14, 16.19], [-5.36, -5.44, 16.49], [-2.68, -2.72, 16.49], [-1.12, -1.58, 16.8], [-12.28, -4.3, 16.8], [-2.64, -0.22, 18.4], [-10.77, -2.95, 18.4], [-3.09, -2.62, 18.4], [-4.95, -5.34, 18.4], [-12.28, -4.29, 20.0], [-1.15, -1.56, 19.96], [-2.69, -2.74, 20.26], [-5.35, -5.47, 20.24], [-3.83, -1.14, 20.62], [-4.23, -3.9, 20.59], [-2.64, -5.24, 22.14], [-5.3, -2.44, 22.08], [-2.25, -2.78, 22.17], [-0.4, -0.17, 22.2], [-4.13, -3.94, 23.49], [-3.96, -1.17, 23.66], [-5.16, -5.32, 23.87], [-2.81, -2.54, 23.97], [-1.24, -1.61, 24.45], [-12.22, -4.17, 24.48], [-7.95, -10.63, 7.19], [-10.81, -7.9, 7.19], [-7.7, -8.3, 6.98], [-5.7, -5.58, 6.98], [-9.63, -9.29, 8.6], [-9.14, -6.57, 8.6], [-10.72, -10.83, 8.84], [-8.04, -8.11, 8.83], [-6.45, -7.07, 9.15], [-6.95, -9.8, 9.15], [-8.02, -5.66, 10.82], [-5.39, -8.38, 10.82], [-8.44, -8.07, 10.8], [-10.33, -10.79, 10.79], [-6.92, -9.75, 12.38], [-6.48, -7.02, 12.38], [-8.04, -8.17, 12.68], [-5.36, 0.0, 12.68], [-9.17, -6.59, 12.99], [-9.6, -9.31, 12.99], [-8.09, -10.66, 14.59], [-10.68, -7.94, 14.59], [-7.64, -8.27, 14.59], [-5.77, -5.54, 14.59], [-9.6, -9.31, 16.19], [-9.17, -6.59, 16.19], [-5.36, 0.0, 16.49], [-8.04, -8.17, 16.49], [-6.48, -7.02, 16.8], [-6.92, -9.75, 16.8], [-8.0, -5.67, 18.4], [-5.41, -8.39, 18.4], [-8.45, -8.07, 18.4], [-10.32, -10.79, 18.4], [-6.92, -9.73, 20.07], [-6.49, -7.03, 19.98], [-8.05, -8.16, 20.27], [-10.71, -10.88, 20.23], [-9.17, -6.6, 20.61], [-9.59, -9.31, 20.64], [-8.04, -10.64, 22.19], [-10.69, -7.84, 22.17], [-7.56, -8.17, 22.31], [-5.87, -5.66, 22.22], [-9.58, -9.37, 23.6], [-9.3, -6.68, 23.75], [-10.8, -10.72, 23.93], [-8.24, -8.1, 24.08], [-7.35, -7.35, 25.57], [-6.81, -9.75, 24.46], [-13.31, -10.63, 7.19], [-5.45, -7.9, 7.19], [-13.06, -8.3, 6.98], [-11.07, -5.58, 6.98], [-14.99, -9.29, 8.6], [-3.78, -6.57, 8.6], [-5.36, -10.83, 8.84], [-13.41, -8.11, 8.83], [-11.82, -7.07, 9.15], [-12.31, -9.8, 9.15], [-13.38, -5.66, 10.82], [-10.75, -8.38, 10.82], [-13.8, -8.07, 10.8], [-15.69, -10.79, 10.79], [-12.28, -9.75, 12.38], [-11.85, -7.02, 12.38], [-13.41, -8.17, 12.68], [0.0, 0.0, 12.68], [-3.8, -6.59, 12.99], [-14.97, -9.31, 12.99], [-13.45, -10.66, 14.59], [-5.32, -7.94, 14.59], [-13.0, -8.27, 14.59], [-11.13, -5.54, 14.59], [-14.97, -9.31, 16.19], [-3.8, -6.59, 16.19], [0.0, 0.0, 16.49], [-13.41, -8.17, 16.49], [-11.85, -7.02, 16.8], [-12.28, -9.75, 16.8], [-13.36, -5.67, 18.4], [-10.77, -8.39, 18.4], [-13.81, -8.07, 18.4], [-15.68, -10.79, 18.4], [-12.26, -9.72, 19.95], [-11.86, -7.01, 20.04], [-13.41, -8.2, 20.23], [-10.74, -0.06, 20.28], [-3.81, -6.62, 20.62], [-14.92, -9.36, 20.59], [-13.58, -10.72, 22.15], [-5.29, -8.04, 22.12], [-12.94, -8.36, 22.22], [-11.12, -5.47, 22.21], [-14.87, -9.47, 23.75], [-3.93, -6.76, 23.65], [-0.03, -0.03, 24.13], [-13.45, -8.22, 23.97], [-11.98, -6.99, 24.46], [-12.27, -9.76, 24.69], [-9.07, -2.88, 36.17], [-5.74, -2.88, 36.22], [-6.62, -0.71, 34.31], [-9.67, -0.7, 34.29], [-8.96, -2.89, 32.38], [-5.89, -2.88, 32.36], [-6.61, -0.74, 30.47], [-9.66, -0.7, 30.48], [-8.95, -2.87, 28.52], [-5.82, -2.89, 28.35], [-6.72, -0.52, 26.53], [-9.77, -0.59, 26.7], [-3.7, -0.7, 36.17], [-0.37, -0.7, 36.22], [-6.62, -9.42, 34.31], [-9.67, -9.41, 34.29], [-3.6, -0.71, 32.38], [-0.53, -0.7, 32.36], [-6.61, -9.42, 30.5], [-9.66, -9.43, 30.52], [-3.57, -0.69, 28.56], [-0.51, -0.67, 28.57], [-6.55, -9.2, 26.57], [-9.73, -9.5, 26.77], [-14.43, -9.42, 36.17], [-11.1, -9.42, 36.22], [-11.98, -7.24, 34.31], [-4.31, -7.24, 34.29], [-14.32, -9.42, 32.38], [-11.25, -9.41, 32.36], [-11.97, -7.24, 30.51], [-4.28, -7.22, 30.54], [-14.31, -9.38, 28.61], [-11.24, -9.43, 28.63], [-11.8, -7.34, 26.59], [-4.26, -7.17, 26.73], [-9.07, -7.24, 36.17], [-5.74, -7.24, 36.22], [-6.62, -5.06, 34.31], [-9.67, -5.06, 34.29], [-8.96, -7.24, 32.38], [-5.89, -7.24, 32.36], [-6.61, -5.04, 30.46], [-9.65, -5.06, 30.48], [-8.97, -7.29, 28.61], [-5.76, -7.24, 28.66], [-6.8, -5.41, 26.52], [-9.84, -5.12, 26.75], [-3.7, -5.06, 36.17], [-11.1, -5.06, 36.22], [-11.98, -2.88, 34.31], [-4.31, -2.88, 34.29], [-3.6, -5.06, 32.38], [-11.25, -5.06, 32.36], [-11.98, -2.87, 30.45], [-4.35, -2.88, 30.45], [-3.57, -5.07, 28.56], [-11.27, -5.08, 28.62], [-11.72, -2.87, 26.36], [-3.97, -2.89, 26.73]], "relaxed_positions_A": [[-7.95, -5.18, 7.19], [-10.81, -2.46, 7.19], [-7.7, -2.86, 6.98], [-5.7, -0.14, 6.98], [-9.63, -3.85, 8.6], [-9.14, -1.12, 8.6], [-10.72, -5.39, 8.84], [-8.04, -2.67, 8.83], [-6.45, -1.63, 9.15], [-6.95, -4.35, 9.15], [-8.02, -0.22, 10.82], [-5.39, -2.94, 10.82], [-8.44, -2.62, 10.8], [-10.33, -5.35, 10.79], [-6.92, -4.3, 12.38], [-6.48, -1.58, 12.38], [-8.04, -2.72, 12.68], [-10.73, -5.44, 12.68], [-9.17, -1.14, 12.99], [-9.6, -3.86, 12.99], [-8.09, -5.22, 14.59], [-10.68, -2.5, 14.59], [-7.64, -2.82, 14.59], [-5.77, -0.1, 14.59], [-9.6, -3.86, 16.19], [-9.17, -1.14, 16.19], [-10.73, -5.44, 16.49], [-8.04, -2.72, 16.49], [-6.48, -1.58, 16.8], [-6.92, -4.3, 16.8], [-8.0, -0.22, 18.4], [-5.41, -2.95, 18.4], [-8.45, -2.62, 18.4], [-10.32, -5.34, 18.4], [-6.91, -4.31, 20.0], [-6.48, -1.58, 20.0], [-8.04, -2.75, 20.25], [-10.72, -5.43, 20.29], [-9.18, -1.19, 20.6], [-9.57, -3.87, 20.62], [-8.15, -5.26, 22.25], [-10.69, -2.58, 22.25], [-7.52, -2.88, 22.26], [-5.94, -0.1, 22.21], [-9.46, -3.96, 23.81], [-9.21, -1.31, 23.68], [-10.8, -5.29, 24.17], [-8.02, -2.66, 24.0], [-6.57, -1.54, 24.61], [-6.74, -4.51, 24.57], [-2.59, -5.18, 7.19], [-5.45, -2.46, 7.19], [-2.34, -2.86, 6.98], [-0.34, -0.14, 6.98], [-4.27, -3.85, 8.6], [-3.78, -1.12, 8.6], [-5.36, -5.39, 8.84], [-2.68, -2.67, 8.83], [-1.09, -1.63, 9.15], [-12.31, -4.35, 9.15], [-2.65, -0.22, 10.82], [-10.75, -2.94, 10.82], [-3.08, -2.62, 10.8], [-4.97, -5.35, 10.79], [-12.28, -4.3, 12.38], [-1.12, -1.58, 12.38], [-2.68, -2.72, 12.68], [-5.36, -5.44, 12.68], [-3.8, -1.14, 12.99], [-4.24, -3.86, 12.99], [-2.73, -5.22, 14.59], [-5.32, -2.5, 14.59], [-2.27, -2.82, 14.59], [-0.41, -0.1, 14.59], [-4.24, -3.86, 16.19], [-3.8, -1.14, 16.19], [-5.36, -5.44, 16.49], [-2.68, -2.72, 16.49], [-1.12, -1.58, 16.8], [-12.28, -4.3, 16.8], [-2.64, -0.22, 18.4], [-10.77, -2.95, 18.4], [-3.09, -2.62, 18.4], [-4.95, -5.34, 18.4], [-12.28, -4.29, 20.0], [-1.14, -1.57, 19.96], [-2.69, -2.73, 20.27], [-5.36, -5.47, 20.26], [-3.83, -1.13, 20.62], [-4.24, -3.89, 20.6], [-2.66, -5.23, 22.13], [-5.29, -2.44, 22.09], [-2.26, -2.77, 22.18], [-0.41, -0.16, 22.22], [-4.13, -3.94, 23.51], [-3.96, -1.16, 23.68], [-5.16, -5.32, 23.91], [-2.78, -2.55, 23.99], [-1.22, -1.61, 24.45], [-12.22, -4.15, 24.48], [-7.95, -10.63, 7.19], [-10.81, -7.9, 7.19], [-7.7, -8.3, 6.98], [-5.7, -5.58, 6.98], [-9.63, -9.29, 8.6], [-9.14, -6.57, 8.6], [-10.72, -10.83, 8.84], [-8.04, -8.11, 8.83], [-6.45, -7.07, 9.15], [-6.95, -9.8, 9.15], [-8.02, -5.66, 10.82], [-5.39, -8.38, 10.82], [-8.44, -8.07, 10.8], [-10.33, -10.79, 10.79], [-6.92, -9.75, 12.38], [-6.48, -7.02, 12.38], [-8.04, -8.17, 12.68], [-5.36, 0.0, 12.68], [-9.17, -6.59, 12.99], [-9.6, -9.31, 12.99], [-8.09, -10.66, 14.59], [-10.68, -7.94, 14.59], [-7.64, -8.27, 14.59], [-5.77, -5.54, 14.59], [-9.6, -9.31, 16.19], [-9.17, -6.59, 16.19], [-5.36, 0.0, 16.49], [-8.04, -8.17, 16.49], [-6.48, -7.02, 16.8], [-6.92, -9.75, 16.8], [-8.0, -5.67, 18.4], [-5.41, -8.39, 18.4], [-8.45, -8.07, 18.4], [-10.32, -10.79, 18.4], [-6.92, -9.73, 20.07], [-6.49, -7.03, 19.99], [-8.06, -8.15, 20.28], [-10.72, -10.87, 20.25], [-9.17, -6.59, 20.61], [-9.6, -9.3, 20.64], [-8.06, -10.63, 22.19], [-10.7, -7.84, 22.16], [-7.57, -8.16, 22.34], [-5.87, -5.64, 22.24], [-9.61, -9.37, 23.58], [-9.31, -6.68, 23.75], [-10.8, -10.73, 23.94], [-8.26, -8.1, 24.1], [-7.34, -7.35, 25.55], [-6.84, -9.76, 24.45], [-13.31, -10.63, 7.19], [-5.45, -7.9, 7.19], [-13.06, -8.3, 6.98], [-11.07, -5.58, 6.98], [-14.99, -9.29, 8.6], [-3.78, -6.57, 8.6], [-5.36, -10.83, 8.84], [-13.41, -8.11, 8.83], [-11.82, -7.07, 9.15], [-12.31, -9.8, 9.15], [-13.38, -5.66, 10.82], [-10.75, -8.38, 10.82], [-13.8, -8.07, 10.8], [-15.69, -10.79, 10.79], [-12.28, -9.75, 12.38], [-11.85, -7.02, 12.38], [-13.41, -8.17, 12.68], [0.0, 0.0, 12.68], [-3.8, -6.59, 12.99], [-14.97, -9.31, 12.99], [-13.45, -10.66, 14.59], [-5.32, -7.94, 14.59], [-13.0, -8.27, 14.59], [-11.13, -5.54, 14.59], [-14.97, -9.31, 16.19], [-3.8, -6.59, 16.19], [0.0, 0.0, 16.49], [-13.41, -8.17, 16.49], [-11.85, -7.02, 16.8], [-12.28, -9.75, 16.8], [-13.36, -5.67, 18.4], [-10.77, -8.39, 18.4], [-13.81, -8.07, 18.4], [-15.68, -10.79, 18.4], [-12.27, -9.72, 19.95], [-11.85, -7.01, 20.04], [-13.41, -8.19, 20.25], [-10.74, -0.05, 20.28], [-3.82, -6.62, 20.62], [-14.93, -9.35, 20.6], [-13.57, -10.7, 22.16], [-5.3, -8.03, 22.12], [-12.95, -8.35, 22.23], [-11.13, -5.46, 22.23], [-14.89, -9.46, 23.74], [-3.93, -6.74, 23.63], [-0.03, -0.03, 24.1], [-13.46, -8.21, 23.99], [-11.98, -6.97, 24.45], [-12.29, -9.75, 24.65], [-9.08, -2.87, 36.21], [-5.75, -2.87, 36.26], [-6.64, -0.69, 34.36], [-9.69, -0.69, 34.33], [-8.98, -2.87, 32.43], [-5.91, -2.87, 32.41], [-6.6, -0.71, 30.5], [-9.63, -0.68, 30.51], [-8.93, -2.86, 28.54], [-5.79, -2.88, 28.38], [-6.75, -0.52, 26.54], [-9.74, -0.55, 26.7], [-3.72, -0.69, 36.21], [-0.39, -0.69, 36.26], [-6.64, -9.4, 34.36], [-9.69, -9.4, 34.33], [-3.62, -0.69, 32.43], [-0.54, -0.69, 32.41], [-6.59, -9.4, 30.52], [-9.62, -9.42, 30.56], [-3.54, -0.65, 28.58], [-0.47, -0.66, 28.58], [-6.55, -9.2, 26.55], [-9.73, -9.49, 26.74], [-14.45, -9.4, 36.21], [-11.11, -9.4, 36.26], [-12.0, -7.23, 34.36], [-4.32, -7.22, 34.33], [-14.34, -9.4, 32.43], [-11.27, -9.4, 32.41], [-11.95, -7.22, 30.55], [-4.25, -7.2, 30.56], [-14.28, -9.36, 28.62], [-11.21, -9.42, 28.62], [-11.8, -7.31, 26.59], [-4.24, -7.12, 26.68], [-9.08, -7.22, 36.21], [-5.75, -7.22, 36.26], [-6.64, -5.05, 34.36], [-9.69, -5.04, 34.33], [-8.98, -7.23, 32.43], [-5.91, -7.22, 32.41], [-6.59, -5.03, 30.48], [-9.63, -5.05, 30.51], [-8.96, -7.29, 28.62], [-5.72, -7.23, 28.63], [-6.84, -5.4, 26.52], [-9.8, -5.12, 26.75], [-3.72, -5.05, 36.21], [-11.11, -5.05, 36.26], [-12.0, -2.87, 34.36], [-4.32, -2.87, 34.33], [-3.62, -5.05, 32.43], [-11.27, -5.04, 32.41], [-11.95, -2.86, 30.49], [-4.33, -2.86, 30.49], [-3.54, -5.05, 28.57], [-11.24, -5.06, 28.62], [-11.71, -2.87, 26.37], [-3.91, -2.85, 26.78]], "largest_force_eV_per_A": 0.057}, "notes_on_the_results": {"warnings": ["The Fermi level has reached r²SCAN's own conduction band, whose carriers hold it back, so the barriers are less sure. The edges are read just behind the relaxed atoms.", "The joined cell has rearranged, moving an atom of O in CaTiO₃ by 1.5 Å, and another search could end elsewhere.", "The crystals have begun to react or mix, and the values include that. These atoms have lost at least half of their shortest bonds to their own crystal, and are bonded to the other: 1 O of CaTiO₃ (from Ti to Y)."]}, "run_times": ["structure search with the learned potential PET-MAD and D3 (260 atoms): 627 s on 16 vCPUs (AMD EPYC).", "r²SCAN+rVV10 potentials and edges of a bulk crystal in our DFT code (20 atoms): 10 s on 16 vCPUs (AMD EPYC).", "HSE06 band edges of a bulk crystal in our DFT code (20 atoms): 12 s on 60 vCPUs (AMD EPYC).", "r²SCAN+rVV10 relaxation of a slab in our DFT code, 5 runs (60 to 260 atoms): 55 to 1,066 s each on 16 vCPUs (Intel Xeon).", "r²SCAN+rVV10 single point of a slab in our DFT code, 4 runs (200 to 260 atoms): 173 to 556 s each on 60 vCPUs (AMD EPYC, Intel Xeon).", "r²SCAN+rVV10 single point of a slab in our DFT code (60 atoms): 66 s on 16 vCPUs (Intel Xeon)."]}